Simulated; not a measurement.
{"series": "S at the grain boundaries of Au (fcc)", "what_changes": "the boundary", "about": "These values are gathered from the members' own records, and the series may have further members that aren't given here. A pair of members is compared in the methods that have both. The methods disagree on it if two put it in opposite orders, each by more than any stated margin, and it's otherwise too close to tell if one is within that margin. Signs are counted likewise. A percentage is null where the mean size is within the margin. Agreement between methods doesn't show that they're right.", "quantities": [{"quantity": "segregation energy, in eV: the guest's lowest form at the boundary less its lowest in the bulk, so negative where it's bound", "methods_and_checks": ["r²SCAN relaxations, from a learned potential's search, with the other methods as single points on those structures, scaled to their own lattices. They're at 0 K, with one guest in a small periodic cell. In our tests on 14 cases in metals, twice the area moved the lowest segregation energy by 0.04 eV on average (6% of the mean size, and at most 0.20 eV), and the change in the work of separation by 0.05 eV on average (5% of the mean size, and at most 0.39 eV). Harder searches on other potentials found a form over 0.05 eV lower, in the bulk or at the boundary, in none of 40 random cases, and on the faces in 1 of 40. This sort missed its lab check, of segregation energies in metals. Differences between guests' enthalpies in one metal were off by 0.43 eV, or 139% of their measured size. The median of three of our higher-energy boundaries stood for a polycrystal. Ours is the lowest site's energy at 0 K, while a measurement is made hot, and averages over many sites."], "members": [{"member": "Σ11 (113)[1-10] symmetric tilt boundary", "r²SCAN": -0.3, "PBEsol": -0.35, "RPBE": -0.27}, {"member": "Σ5 (210)[001] symmetric tilt boundary", "r²SCAN": -0.66, "PBEsol": -0.76, "RPBE": -0.59}, {"member": "Σ5 (310)[001] symmetric tilt boundary", "r²SCAN": -0.81, "PBEsol": -0.96, "RPBE": -0.72}], "agreement": {"margin": 0.05, "all methods": {"on_each_member's_sign": {"agree": 3, "disagree": 0}, "on_each_pair's_order": {"agree": 3, "disagree": 0}}, "PBEsol against r²SCAN": {"on_each_member's_sign": {"agree": 3, "disagree": 0}, "on_each_pair's_order": {"agree": 3, "disagree": 0}, "mean_difference": -0.1, "mean_absolute_difference_as_percent_of_the_mean_size": 16.9, "mean_absolute_difference_in_changes_between_members_as_percent_of_their_mean_size": 19.6}, "RPBE against r²SCAN": {"on_each_member's_sign": {"agree": 3, "disagree": 0}, "on_each_pair's_order": {"agree": 3, "disagree": 0}, "mean_difference": 0.0633, "mean_absolute_difference_as_percent_of_the_mean_size": 10.7, "mean_absolute_difference_in_changes_between_members_as_percent_of_their_mean_size": 11.8}}}, {"quantity": "change in the ideal work of separation, in eV for each guest, when the boundary is parted into two free faces, with the guest in its lowest form on or just under either face", "methods_and_checks": ["r²SCAN relaxations, from a learned potential's search, with the other methods as single points on those structures, scaled to their own lattices. They're at 0 K, with one guest in a small periodic cell. In our tests on 14 cases in metals, twice the area moved the lowest segregation energy by 0.04 eV on average (6% of the mean size, and at most 0.20 eV), and the change in the work of separation by 0.05 eV on average (5% of the mean size, and at most 0.39 eV). Harder searches on other potentials found a form over 0.05 eV lower, in the bulk or at the boundary, in none of 40 random cases, and on the faces in 1 of 40. This sort passed its lab check, of the sign of a guest's effect on cohesion in metals. Most of those measurements are loose, and the size of the change is unchecked."], "members": [{"member": "Σ11 (113)[1-10] symmetric tilt boundary", "r²SCAN": -1.67, "PBEsol": -1.69, "RPBE": -1.53}, {"member": "Σ5 (210)[001] symmetric tilt boundary", "r²SCAN": -1.45, "PBEsol": -1.45, "RPBE": -1.31}, {"member": "Σ5 (310)[001] symmetric tilt boundary", "r²SCAN": -1.31, "PBEsol": -1.31, "RPBE": -1.15}], "agreement": {"margin": 0.05, "all methods": {"on_each_member's_sign": {"agree": 3, "disagree": 0}, "on_each_pair's_order": {"agree": 3, "disagree": 0}}, "PBEsol against r²SCAN": {"on_each_member's_sign": {"agree": 3, "disagree": 0}, "on_each_pair's_order": {"agree": 3, "disagree": 0}, "mean_difference": -0.00667, "mean_absolute_difference_as_percent_of_the_mean_size": 0.5, "mean_absolute_difference_in_changes_between_members_as_percent_of_their_mean_size": 5.6}, "RPBE against r²SCAN": {"on_each_member's_sign": {"agree": 3, "disagree": 0}, "on_each_pair's_order": {"agree": 3, "disagree": 0}, "mean_difference": 0.147, "mean_absolute_difference_as_percent_of_the_mean_size": 9.9, "mean_absolute_difference_in_changes_between_members_as_percent_of_their_mean_size": 5.6}}}]}